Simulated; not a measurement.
{"formula": "Nb(AsF6)F4", "space_group": "P-1", "property": "orbital make-up of the electronic states", "method": {"name": "r²SCAN+rVV10, with Löwdin's projections of the states", "program": "our DFT code", "known_error": "In our tests on 61 crystals, our DFT code and VASP agreed within 0.05 eV on a centre and 1 point on a share nine times in ten, but another choice of orbitals often changes a share by 10 to 60% of itself, and typically moves a centre by 0.1 eV, or by 0.3 for an early metal's d and 0.7 for a metal's p."}, "notes": ["Our DFT code projects the states on free atoms' orbitals, made orthogonal by Löwdin's method, and our own script averages over energy, so counts and shares are approximate.", "A shell's centre is the mean energy of the middle 80% of its filled states, over all its element's atoms, and its marks are the means around their 10% and 90% points. Its count includes its share of the bonds, so a formally empty shell has one too.", "What a shell has below the lowest energy that is counted, as in the 2s bands of N, O and F, is left out, so its count can be short.", "Energies are from the valence-band top, and states are counted down to −12 eV, or −17 for As 4s. A shell may have gaps between its marks, so its centre is a mean and needn't be a level. Weight in a distant band can pull a mark far out, and the centre too.", "The shares of the highest filled and the lowest empty state are means over any states that are degenerate with them. Those within 0.3 eV can differ, since a flatter band nearby can outweigh that state.", "The rest of the states lies in shells that aren't named, such as most elements' outer s, or in no orbital, as between the atoms. Most metals' empty p shells aren't projected on, so their neighbours' counts and shares take in part of that weight.", "The remaining notes are on the crystal's structure and ground state.", "The gap of a halide in r²SCAN+rVV10 is typically 25 to 35% too narrow, by our tests."], "structure": {"cell": {"a": 5.574, "b": 6.812, "c": 9.284, "alpha": 87.6, "beta": 73.17, "gamma": 78.76}, "sites": [["Nb", "2i", 0.1662, 0.3666, 0.2299], ["As", "2i", 0.4613, 0.2559, 0.6932], ["F", "2i", 0.0032, 0.2207, 0.1438], ["F", "2i", 0.0928, 0.2772, 0.4245], ["F", "2i", 0.1572, 0.5947, 0.1172], ["F", "2i", 0.2152, 0.4603, 0.66], ["F", "2i", 0.254, 0.0969, 0.7242], ["F", "2i", 0.2892, 0.9127, 0.2762], ["F", "2i", 0.3395, 0.5517, 0.3424], ["F", "2i", 0.3591, 0.3395, 0.8769], ["F", "2i", 0.4381, 0.7848, 0.4959], ["F", "2i", 0.494, 0.2409, 0.1458]], "relaxed_in": "r²SCAN+rVV10", "starting_structure": "a guess, made by putting other elements into another crystal's structure, and relaxing or resizing it with learned potentials"}, "values": {"filled_shells": {"Nb 4d": {"electrons_per_atom": 2.2, "centre_eV": -3.23, "lower_mark_eV": -4.3, "upper_mark_eV": -2.3}, "As 4s": {"electrons_per_atom": 0.6, "centre_eV": -8.42, "lower_mark_eV": -8.5, "upper_mark_eV": -7.9}, "As 4p": {"electrons_per_atom": 0.9, "centre_eV": -4.59, "lower_mark_eV": -5.1, "upper_mark_eV": -2.7}, "F 2p": {"electrons_per_atom": 5.5, "centre_eV": -1.77, "lower_mark_eV": -4.2, "upper_mark_eV": -0.3}}, "shares_within_0.3_eV_of_the_valence_band_top_percent": {"F 2p": 100}, "shares_within_0.3_eV_of_the_conduction_band_bottom_percent": {"Nb 4d": 72, "F 2p": 23, "the rest": 5}, "shares_of_the_highest_filled_state_percent": {"F 2p": 100}, "shares_of_the_lowest_empty_state_percent": {"Nb 4d": 69, "F 2p": 22, "As 4s": 1, "As 4p": 1, "the rest": 7}}, "ground_state": {"method": "r²SCAN+rVV10", "program": "our DFT code", "energy_above_hull_meV_per_atom": 0, "magnetic_order": "none"}, "run_times": {"this_property": ["Our DFT code, r²SCAN+rVV10 single point with density of states (24 atoms, 60 k-points, 693-point k-mesh for the density of states): 71 s on 16 vCPUs (AMD EPYC)."]}}